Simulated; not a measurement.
{"formula": "Ti9S2", "space_group": "I4_1/amd", "property": "Bader charges", "method": {"name": "r²SCAN, with Bader's analysis of the density", "program": "our DFT code", "known_error": "In our tests on over 100 crystals, our DFT code's and VASP's mean charges of an element differed by 0.01 e in the median, and by about 0.3 e at most, in perchlorates, where our DFT code's match a calculation with all the electrons."}, "notes": ["Sites are numbered by element in the order of the structure's list, and are given only where an element's atoms differ by 0.05 e or more.", "A Bader charge is not an oxidation state: in a salt it's usually smaller, and in an alloy it also counts how the atoms share the space.", "Our own script averages the atoms' charges, and gives any maximum of the density on a bond between two like atoms of a non-metal or metalloid to those atoms.", "Electrons between the atoms, as in an electride, count as an atom's unless the density has a maximum there.", "The remaining notes are on the crystal's structure and ground state.", "r²SCAN can give a metal moments that are too large, or that the real one lacks, and can choose the wrong order."], "values": {"mean_charges_e": {"Ti": 0.42, "S": -1.91}, "charges_of_unlike_sites_e": {"Ti1": 0.24, "Ti2": 0.34, "Ti3": 0.45, "Ti4": 0.58, "Ti5": 0.41}, "mean_basin_volumes_Å3": {"Ti": 15.3, "S": 19.7}}, "structure": {"origin_choice": 2, "cell": {"a": 8.985, "c": 17.561}, "sites": [["Ti", "8e", 0, 0.25, 0.0094], ["Ti", "16f", 0.1739, 0, 0], ["Ti", "16h", 0, 0.0329, 0.8558], ["Ti", "16h", 0, 0.0842, 0.5689], ["Ti", "16h", 0, 0.1046, 0.2994], ["S", "16g", 0.2745, 0.5245, 0.875]], "relaxed_in": "r²SCAN", "starting_structure": "a guess, made by putting other elements into another crystal's structure, and relaxing or resizing it with learned potentials"}, "ground_state": {"method": "r²SCAN", "program": "our DFT code", "energy_above_hull_meV_per_atom": 21, "magnetic_order": "ferromagnetic"}, "run_times": {"this_property": ["Our DFT code, r²SCAN single point with Bader charges (44 atoms, 128 k-points, spin-polarised): 4.5 min on 16 vCPUs (Intel Xeon)."]}}